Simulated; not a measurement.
{"material": "P6₃mc MoN(10-10) on R-3m NaLuS₂(10-14)", "family": "metals on semiconductors and insulators", "design": {"substrate": "NaLuS2", "film": "MoN", "fit": 1}, "method": "One abrupt interface between two stoichiometric slabs in vacuum, at 0 K, with the film strained to the substrate. Indices are on the axes of each space group's standard setting. Each crystal was relaxed beforehand in r²SCAN+rVV10 in VASP. The learned potential PET-MAD ranked its faces and endings, and with D3 chose the arrangement, and but for magnetic metals and some other magnets set the film's thinning and inner displacements and each slab's far face, which DFT holds as they are. r²SCAN+rVV10 in our DFT code (PAW, 480 eV, dipole correction) relaxed up to 6 Å on each side of the interface, and the same atoms of each slab alone, for up to three pairs of endings. The values are those of the pair with the highest work of separation less the cost of its two cuts, which is the potential's less what the bare slabs gain in DFT. That pair's bare film is then compared, by its shape, with a table, made once beforehand, of the substrates that this library's calculations relaxed for the same cut of its face. Here the most like of them lies clearly above the lowest in a cell that tiles this one, of those with no more paired anions. So the film is also started from that lowest slab, strained to fit, and relaxed and run in the same way as the search's. It ends 0.30 J/m² lower, so the work of separation, the film's bare levels and the dipole are that film's. Band edges are those of the unstrained bulk crystals in HSE06, plus any spin–orbit shift, lined up by the atoms' potentials in each slab's middle, and followed to the interface along any field there. The spin–orbit shifts of NaLuS₂ are from r²SCAN in VASP.", "check_against_measurements": {"summary": "The barriers were compared with published measurements on 249 pairs, whatever face was measured and with a pair's two barriers related by its measured gap, and were 0.45 eV off for electrons and 0.53 for holes (root mean square), with the largest misses on wide gaps. Their differences between two substrates under one metal beat predicting none, though for electrons only narrowly without the gaps of over 5 eV, but those between two metals on one substrate didn't: they were 0.44 eV off against 0.38, though 70% of those measured at 0.2 eV or more had the right sign. The works were compared with those of 62 pairs, mostly from liquid drops on ceramics or glass and then raised by 28% (the median by which the solid metals' calculated surface energies exceed their liquids' measured surface tensions), and were 0.76 J/m² too high on average, most of all on nitrides, SiC and diamond, and their differences were worse than predicting none (1.04 against 0.54 J/m²). The dipole is unchecked. Where two metals' barriers were calculated to differ by 0.65 eV or more, the measured difference was typically a third of that, so a ranking of metals is the calculation's, and may not hold in real contacts. The 25 electron barriers that were calculated at 0.6 eV or less, with 1.5 eV or more for holes, were 0.5 eV too low on average. About a fifth of the library was added after this comparison: most of its magnets, ordered alloys and semimetals, every crystal of over 24 atoms, and those with Pr, Nd or a noble gas. Eleven electron barriers with those metals, seven of them Cr's, were then 0.77 eV off, or 0.43 without Cr on BN, which was 2.2 eV too low. Three more were stopped unfinished.", "properties": {"electron barrier": {"bar": "missed, with an error in a change of substrate of 0.63 eV, against a bar of 0.40 and 1.31 for predicting no change", "least_change_taken_as_resolved": "0.65 eV"}, "hole barrier": {"bar": "missed, with an error in a change of substrate of 0.80 eV, against a bar of 0.40 and 1.71 for predicting no change", "least_change_taken_as_resolved": "0.8 eV"}}, "failed": {"a barrier's change between two metals on one substrate": "an error of 0.44 eV, against a bar of 0.40 and 0.38 for predicting no change", "work of separation": "an error in a change of 1.04 J/m², against a bar of 0.45 and 0.54 for predicting no change"}}, "known_limit": "Against measurements of liquid metals on crystals with a gap, this method's works of separation did worse than predicting no change. They are those of ideal, clean faces, and can be many times the measured ones, above all on diamond, SiC and nitrides. Where our DFT code holds a lanthanide's 4f shell in the core, it uses pslibrary's PAW files with an added f projector. That projector was set by agreement with VASP, so a repeat in VASP isn't wholly independent. Our DFT code often warns that a k-mesh, which is shifted off Γ, lacks the crystal's symmetry. For 107 bulk crystals with that warning, the HSE06 gaps were within 0.1 eV of VASP's. Its effect on the slabs is untested.", "warnings": ["The 4f electrons of Lu are held in the core, as for a trivalent atom, by pslibrary's PAW files with an added f projector that was set by agreement with VASP.", "Nothing tests how far the two crystals would react in time, or whether this interface could be grown. Other faces, endings or oxygen contents can give very different values."], "caution": "Some of these results are doubtful; see the notes after them.", "substrate": {"formula": "NaLuS2", "space_group": "R-3m", "lattice_lengths_A": [3.865, 3.865, 19.616], "face": "(10-14)", "cells_in_the_ending": 1, "outer_planes_before_relaxing": "NaLuS₂, NaLuS₂ at 2.9 Å", "on_the_relaxed_bare_face": "each element's outermost atom lies at a depth of 0.0 Å for S, 0.1 Å for Na and 0.3 Å for Lu", "hse06_gap_eV": 3.25, "r2scan_rvv10_gap_without_spin_orbit_coupling_eV": 2.73, "spin_orbit_coupling_included": true, "bare_ionisation_energy_eV": 5.74, "bare_electron_affinity_eV": 2.5}, "film": {"formula": "MoN", "space_group": "P6_3mc", "lattice_lengths_A": [5.733, 5.733, 5.637], "face": "(10-10)", "cells_in_the_ending": 1, "outer_planes_before_relaxing": "N₂, Mo₄ at 0.8 Å, N₂ at 1.7 Å, N₂ at 2.5 Å", "on_the_relaxed_bare_face": "each element's outermost atom lies at a depth of 0.0 Å for N and 0.8 Å for Mo", "note": "The lattice lengths are the unstrained crystal's, and the bare levels the strained film's.", "bare_work_function_eV": 4.95}, "fit": "2 cells of MoN(10-10) on 2 of NaLuS₂(10-14), with [1-21-3] along [1-210], in 61.2 Å² and 152 atoms; the film is strained by −1.3% and −4.1% in the plane and +3.2% along its normal", "values": {"electron_barrier_eV": 0.84, "hole_barrier_eV": 2.41, "work_of_separation_J_per_m2": 0.73, "shortest_distance_across_A": 2.28, "interface_dipole_eV": 1.62}, "standard_errors": {"electron_barrier_eV": 0.23, "hole_barrier_eV": 0.23, "shortest_distance_across_A": 0.03, "interface_dipole_eV": 0.23}, "definitions": {"electron_barrier_eV": "The substrate's conduction edge less the Fermi level.", "hole_barrier_eV": "The Fermi level less the substrate's valence edge.", "work_of_separation_J_per_m2": "The energy to part the interface into two relaxed slabs, with the film still strained.", "shortest_distance_across_A": "The shortest distance between an atom of the substrate and one of the film.", "interface_dipole_eV": "How far joining raises the film's levels against the substrate's, from where a common vacuum level puts them.", "standard_errors": "Rough allowances for tied endings or joined cells, a field in a slab, charge in r²SCAN's bands or a semimetal's gap on the k-mesh. They aren't statistical, and leave out the method's own error."}, "search": ["the learned potential PET-MAD, with D3's dispersion, relaxed 32 placings of 2 pairs of endings, and has a work of separation of 1.20 J/m² for this one, against its own bare slabs", "NaLuS₂ ends, before relaxing and in one cell of its face, in NaLuS₂, NaLuS₂ at 2.9 Å", "MoN ends, before relaxing and in one cell of its face, in N₂, Mo₄ at 0.8 Å, N₂ at 1.7 Å, N₂ at 2.5 Å"], "other_endings": ["with MoN ending in another arrangement of the same planes, the search's own cells rank 0.00 J/m² behind in the same DFT, and that pair was taken no further", "another pair of endings ties with the first, in this ranking or in the potential's alone, so its values could have come first"], "bonding": "shortest distance across 2.28 Å (N–Lu, the film's atom first); contacts within 1.17 times their covalent radii and 0.7 Å of both atoms' shortest: N–Lu 6.5 per nm² at 2.28–2.97 Å, N–Na 3.3 per nm² at 2.59–2.61 Å, Mo–S 8.2 per nm² at 2.60–2.85 Å, Mo–Lu 3.3 per nm² at 2.89–2.90 Å, Mo–Na 3.3 per nm² at 2.98–3.19 Å", "structure": {"cell_A": [[7.73, 0.0, 0.0], [0.0, 7.917, 0.0], [0.0, 0.0, 46.08]], "symbols": "S Na Lu S S Na Lu S S Na Lu S S Na Lu S S Na Lu S S Na Lu S S Na Lu S S Na Lu S S Na Lu S S Na Lu S S Na Lu S S Na Lu S S Na Lu S S Na Lu S N N Mo Mo Mo Mo N N N N Mo Mo Mo Mo N N N N Mo Mo Mo Mo N N N N Mo Mo Mo Mo N N N N Mo Mo Mo Mo N N N N Mo Mo Mo Mo N N N N Mo Mo Mo Mo N N N N Mo Mo Mo Mo N N N N Mo Mo Mo Mo N N N N Mo Mo Mo Mo N N N N Mo Mo Mo Mo N N N N Mo Mo Mo Mo N N", "substrate_atoms": 56, "positions_from_the_learned_potential_A": [[1.94, 6.63, 6.58], [3.87, 4.53, 6.69], [3.87, 0.44, 6.9], [1.93, 2.33, 6.8], [3.87, 0.58, 9.47], [1.93, 6.38, 9.46], [1.93, 2.47, 9.48], [3.87, 4.3, 9.57], [1.93, 2.48, 12.17], [3.86, 0.37, 12.26], [3.86, 4.33, 12.26], [1.93, 6.18, 12.35], [3.86, 4.36, 14.94], [1.93, 2.26, 15.02], [1.93, 6.21, 15.02], [3.86, 0.15, 15.11], [1.93, 6.25, 17.7], [3.86, 4.14, 17.79], [3.86, 0.18, 17.79], [1.93, 2.03, 17.88], [3.83, 0.22, 20.45], [1.97, 5.98, 20.48], [1.9, 2.1, 20.59], [3.91, 3.86, 20.69], [1.79, 2.18, 23.31], [0.19, 7.75, 23.16], [7.56, 4.13, 23.4], [2.11, 5.58, 23.21], [5.8, 6.63, 6.58], [0.0, 4.53, 6.69], [0.0, 0.44, 6.9], [5.8, 2.33, 6.8], [0.0, 0.58, 9.47], [5.8, 6.38, 9.46], [5.8, 2.47, 9.48], [0.0, 4.3, 9.57], [5.8, 2.48, 12.17], [7.73, 0.37, 12.26], [7.73, 4.33, 12.26], [5.8, 6.18, 12.35], [7.73, 4.36, 14.94], [5.8, 2.26, 15.02], [5.8, 6.21, 15.02], [7.73, 0.15, 15.11], [5.8, 6.25, 17.7], [7.73, 4.14, 17.79], [7.73, 0.18, 17.79], [5.8, 2.03, 17.88], [0.04, 0.18, 20.44], [5.75, 6.05, 20.57], [5.82, 2.03, 20.54], [7.69, 3.96, 20.67], [5.98, 1.82, 23.12], [3.65, 0.09, 23.19], [4.02, 3.79, 23.38], [5.59, 6.03, 23.48], [6.81, 0.55, 39.48], [4.97, 6.39, 39.5], [3.11, 6.44, 38.75], [1.05, 4.31, 38.76], [6.88, 6.5, 38.69], [0.99, 0.48, 38.69], [1.11, 6.39, 37.97], [6.85, 4.47, 37.98], [0.05, 1.54, 37.12], [5.84, 7.48, 37.11], [0.1, 7.43, 36.39], [5.89, 5.46, 36.37], [3.91, 7.45, 36.22], [2.01, 5.49, 36.17], [1.94, 7.52, 35.36], [0.01, 5.53, 35.38], [1.09, 2.45, 34.62], [6.94, 0.43, 34.62], [1.1, 4.5, 33.88], [2.96, 6.39, 33.86], [1.1, 0.54, 33.57], [6.83, 6.39, 33.58], [3.09, 0.42, 32.81], [1.1, 6.39, 32.81], [5.78, 7.52, 32.08], [7.72, 1.59, 32.04], [5.88, 5.49, 31.31], [0.02, 7.45, 31.31], [5.82, 1.51, 31.0], [0.08, 3.51, 31.01], [7.72, 5.55, 30.24], [1.93, 7.51, 30.27], [6.88, 0.47, 29.51], [5.01, 6.35, 29.5], [3.03, 6.48, 28.7], [1.02, 4.43, 28.73], [6.87, 6.51, 28.48], [0.99, 0.46, 28.5], [1.14, 6.35, 27.75], [6.82, 4.49, 27.8], [0.04, 1.5, 26.9], [5.82, 7.55, 26.85], [0.08, 7.39, 26.27], [5.96, 5.51, 26.12], [3.84, 7.48, 26.18], [2.15, 5.57, 25.69], [1.93, 7.58, 25.34], [0.15, 5.39, 25.39], [2.94, 4.5, 39.48], [1.11, 2.43, 39.5], [6.97, 2.48, 38.75], [4.92, 0.36, 38.76], [3.02, 2.54, 38.69], [4.86, 4.43, 38.69], [4.98, 2.44, 37.97], [2.99, 0.51, 37.98], [3.91, 5.49, 37.12], [1.98, 3.52, 37.11], [3.96, 3.47, 36.39], [2.02, 1.5, 36.37], [0.05, 3.5, 36.22], [5.88, 1.53, 36.17], [5.81, 3.56, 35.36], [3.88, 1.57, 35.38], [4.95, 6.41, 34.62], [3.07, 4.38, 34.62], [4.96, 0.54, 33.88], [6.83, 2.44, 33.86], [4.96, 4.5, 33.57], [2.96, 2.43, 33.58], [6.95, 4.37, 32.81], [4.97, 2.43, 32.81], [1.92, 3.56, 32.08], [3.85, 5.54, 32.04], [2.02, 1.54, 31.31], [3.89, 3.49, 31.31], [1.96, 5.47, 31.0], [3.95, 7.47, 31.01], [3.86, 1.58, 30.24], [5.8, 3.55, 30.27], [3.02, 4.43, 29.51], [1.15, 2.4, 29.51], [6.9, 2.52, 28.73], [4.89, 0.46, 28.71], [3.01, 2.54, 28.5], [4.86, 4.43, 28.5], [5.04, 2.38, 27.75], [2.97, 0.51, 27.76], [3.9, 5.49, 26.9], [1.95, 3.59, 26.86], [3.92, 3.46, 26.3], [2.1, 1.54, 26.14], [7.7, 3.48, 26.27], [5.96, 1.67, 25.73], [5.8, 3.64, 25.27], [3.99, 1.5, 25.38]], "relaxed_positions_A": [[1.94, 6.63, 6.58], [3.87, 4.53, 6.69], [3.87, 0.44, 6.9], [1.93, 2.33, 6.8], [3.87, 0.58, 9.47], [1.93, 6.38, 9.46], [1.93, 2.47, 9.48], [3.87, 4.3, 9.57], [1.93, 2.48, 12.17], [3.86, 0.37, 12.26], [3.86, 4.33, 12.26], [1.93, 6.18, 12.35], [3.86, 4.36, 14.94], [1.93, 2.26, 15.02], [1.93, 6.21, 15.02], [3.86, 0.15, 15.11], [1.93, 6.25, 17.7], [3.86, 4.14, 17.79], [3.86, 0.18, 17.79], [1.93, 2.03, 17.88], [3.8, 0.24, 20.45], [1.98, 5.97, 20.54], [1.89, 2.13, 20.5], [3.88, 3.84, 20.76], [1.63, 2.26, 23.89], [0.23, 7.78, 23.22], [7.51, 4.17, 23.5], [2.17, 5.47, 23.27], [5.8, 6.63, 6.58], [0.0, 4.53, 6.69], [0.0, 0.44, 6.9], [5.8, 2.33, 6.8], [0.0, 0.58, 9.47], [5.8, 6.38, 9.46], [5.8, 2.47, 9.48], [0.0, 4.3, 9.57], [5.8, 2.48, 12.17], [7.73, 0.37, 12.26], [7.73, 4.33, 12.26], [5.8, 6.18, 12.35], [7.73, 4.36, 14.94], [5.8, 2.26, 15.02], [5.8, 6.21, 15.02], [7.73, 0.15, 15.11], [5.8, 6.25, 17.7], [7.73, 4.14, 17.79], [7.73, 0.18, 17.79], [5.8, 2.03, 17.88], [0.07, 0.2, 20.43], [5.73, 6.06, 20.63], [5.82, 2.06, 20.54], [7.71, 3.96, 20.71], [5.96, 1.83, 23.02], [3.59, 0.1, 23.24], [4.05, 3.68, 23.52], [5.53, 6.1, 23.86], [7.09, 0.32, 39.55], [5.26, 6.16, 39.57], [3.39, 6.21, 38.81], [1.34, 4.09, 38.82], [7.17, 6.27, 38.76], [1.28, 0.25, 38.76], [1.4, 6.17, 38.03], [7.14, 4.25, 38.05], [0.33, 1.31, 37.18], [6.13, 7.25, 37.18], [0.38, 7.2, 36.45], [6.18, 5.23, 36.44], [4.2, 7.23, 36.28], [2.3, 5.26, 36.23], [2.23, 7.29, 35.42], [0.3, 5.3, 35.44], [1.37, 2.23, 34.69], [7.23, 0.2, 34.68], [1.39, 4.27, 33.94], [3.25, 6.17, 33.92], [1.38, 0.31, 33.63], [7.11, 6.17, 33.65], [3.38, 0.19, 32.88], [1.39, 6.16, 32.87], [6.07, 7.29, 32.14], [8.0, 1.36, 32.11], [6.17, 5.27, 31.37], [0.31, 7.22, 31.38], [6.11, 1.28, 31.07], [0.37, 3.29, 31.07], [8.01, 5.31, 30.31], [2.22, 7.29, 30.37], [7.2, 0.22, 29.57], [5.26, 6.18, 29.57], [3.25, 6.22, 28.82], [1.34, 4.26, 28.78], [7.09, 6.21, 28.53], [1.34, 0.31, 28.55], [1.4, 6.17, 27.81], [7.15, 4.2, 27.83], [0.32, 1.27, 26.95], [6.09, 7.33, 26.93], [0.37, 7.19, 26.35], [6.17, 5.29, 26.26], [4.12, 7.21, 26.06], [2.39, 5.41, 25.86], [2.14, 7.4, 25.33], [0.34, 5.21, 25.45], [3.23, 4.28, 39.55], [1.39, 2.2, 39.57], [7.26, 2.25, 38.81], [5.2, 0.13, 38.82], [3.3, 2.32, 38.76], [5.14, 4.21, 38.76], [5.26, 2.21, 38.03], [3.27, 0.29, 38.05], [4.2, 5.27, 37.18], [2.26, 3.29, 37.18], [4.25, 3.24, 36.45], [2.31, 1.27, 36.44], [0.33, 3.27, 36.28], [6.16, 1.3, 36.23], [6.1, 3.33, 35.42], [4.16, 1.34, 35.44], [5.24, 6.19, 34.69], [3.36, 4.16, 34.68], [5.25, 0.31, 33.94], [7.11, 2.21, 33.92], [5.25, 4.27, 33.63], [3.25, 2.21, 33.65], [7.24, 4.15, 32.88], [5.25, 2.21, 32.87], [2.21, 3.33, 32.14], [4.14, 5.32, 32.11], [2.3, 1.31, 31.37], [4.18, 3.26, 31.38], [2.24, 5.24, 31.07], [4.24, 7.25, 31.07], [4.14, 1.34, 30.32], [6.09, 3.31, 30.35], [3.31, 4.18, 29.58], [1.4, 2.21, 29.57], [7.13, 2.25, 28.79], [5.23, 0.31, 28.77], [3.24, 2.25, 28.57], [5.2, 4.27, 28.59], [5.27, 2.2, 27.85], [3.33, 0.22, 27.81], [4.15, 5.31, 27.02], [2.22, 3.35, 26.96], [4.19, 3.31, 26.39], [2.34, 1.31, 26.28], [7.99, 3.22, 26.19], [6.14, 1.52, 26.06], [6.02, 3.46, 25.26], [4.2, 1.38, 25.41]], "largest_force_eV_per_A": 0.078}, "notes_on_the_results": {"warnings": ["Alone, the slab of MoN has rearranged, moving an atom of N by 1.5 Å. Its bare levels are that slab's, and the work is measured against it.", "The joined cell is the search's own, and wasn't started again from the lower bare film, so it may not be the lowest. A lower one would have a higher work, and could have another line-up and dipole.", "The comparison with measurements had each search's own bare slabs and joined cell, so it doesn't test a work that is found this way."]}, "run_times": ["structure search with the learned potential PET-MAD and D3 (152 atoms): 296 s on 16 vCPUs (AMD EPYC).", "r²SCAN+rVV10 potentials and edges of a bulk crystal in our DFT code (4 atoms): 4 s on 16 vCPUs (AMD EPYC).", "HSE06 band edges of a bulk crystal in our DFT code (4 atoms): 17 s on 16 vCPUs (AMD EPYC).", "r²SCAN+rVV10 relaxation of a slab in our DFT code, 4 runs (56 to 152 atoms): 47 to 3,321 s each on 16 vCPUs (AMD EPYC, Intel Xeon).", "r²SCAN+rVV10 single point of a slab in our DFT code, 3 runs (56 to 152 atoms): 86 to 1,174 s each on 16 vCPUs (AMD EPYC).", "r²SCAN+rVV10 relaxation of a slab in our DFT code, 2 runs (96 atoms): 121 to 124 s each on 16 vCPUs (AMD EPYC, Intel Xeon).", "r²SCAN+rVV10 single point of a slab in our DFT code, 2 runs (96 atoms): 61 to 92 s each on 16 vCPUs (AMD EPYC).", "r²SCAN+rVV10 relaxation of the film that starts from the table's slab in our DFT code (96 atoms): 195 s on 16 vCPUs (Intel Xeon).", "r²SCAN+rVV10 single point of the film that starts from the table's slab in our DFT code (96 atoms): 448 s on 16 vCPUs (Intel Xeon).", "HSE06 band edges of NaLuS₂, at listed points and over the zone, in our DFT code (4 atoms): 18 s on 16 vCPUs (Intel Xeon)."]}